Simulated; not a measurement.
{"film": "amorphous Ga–Zn oxide (Ga:Zn = 5:1)", "defect": "one Cl in place of an O", "series": "Cl atoms in place of O in amorphous Ga–Zn oxide (Ga:Zn = 5:1), from site to site", "method": "Plane-wave PAW DFT in our DFT code, at the one k-point (¼, ¼, ¼) and at the film's own fixed lattice. r²SCAN found the structures, with the middle of a smooth cutoff at 330 eV in the searches and then at 540 eV. HSE06, DD-PBE0 and HISS are single points at those structures, at 510 eV. DD-PBE0 has 1/ε∞ = 0.309 of exact exchange, by the film's calculated ε∞, and HISS is a double range-separated hybrid. An even number of electrons was relaxed without spin, and then tested for a lower magnetic state in r²SCAN, but not in the hybrids. \"HSE06, relaxed\" is no single point, but has each structure converged again in HSE06. At each charge DFT relaxed starting structures about the site. Where a first round of those gave a form of the wanted sort, with an even number of electrons, a learned potential proposed more. The lowest form of that sort was taken, which needn't be the lowest in the cell. Where hops were searched, it then settled, step by step, into any lower minimum that it reaches with its charge kept, either over less than 0.2 eV or, if that minimum is no hop away, by a way no higher than its lowest hop. The film wasn't annealed about it. At +1 it's the ion Cl⁻ at the chosen O's site, or within 2.5 Å of it. At −1, r²SCAN searched for a form that traps two further electrons on metals, of which one lies within 4.2 Å of that site or of the ion. Where there is none, or the level (+1/−1) lies over the conduction edge, it's a shallow donor as far as this search shows, and any such trap is at most metastable. Its starts had the ion at or beside its site, so that form and level are for an ion that has had no time to diffuse away. Parting into a neutral vacancy and a distant ion is often lower, and is estimated apart, where both were calculated. That adds the vacancy's formation energy to that of the added ion that is its cell's lowest in r²SCAN, with no interaction or barrier. Charge 0 wasn't searched, since all three traps of one electron that we tested gave it to the band in a larger cell. A hop moves the defect by over 1.5 Å, or changes which anions are bonded to each other. It keeps its charge all the way, and in r²SCAN has a barrier back of at least 0.15 eV. Ways on which the charge leaves for a band weren't aimed at, and don't count. A move of under 2.5 Å counts only if the ion both loses a metal and gains one. Changing places with an O was hardly searched. A hop may only cross the void that it's in, and leaving that can take several times as much, so the lowest doesn't show how mobile it is. Its hops were aimed at places between the film's atoms. Most leave its own site vacant, though an O may move in. Those by way of a second vacancy, which may be far lower, weren't searched. A hop's barrier is r²SCAN's highest saddle over the start, with no zero-point energy or correction for images. Where it has several, those within 0.1 eV of that one were tested too, and some lower ones, as where its prefactor is large. Its rate adds the waiting time over any of them that lengthens the wait by a quarter or more in some method. An untested one may still be the slowest. A rate is along that one way, and counts no time in any minimum but the start. A hop's end may fall further. A single hop may be undone, so these aren't the activation energies of diffusion. Climbing-image nudged elastic bands (NEBs) ran towards the likeliest neighbouring minima. A saddle was sought at each hump, and any that converged was relaxed down both sides, until saddles, or NEBs with no hump, joined the two ends, or a few rounds had run. The lowest hops found are given, with each sort of end in turn. Rates are from harmonic transition-state theory with quantum modes and no thermal expansion, times Skodje and Truhlar's tunnelling factor for a parabolic barrier. A prefactor is one saddle's rate divided by exp(−barrier/kT), so it includes the zero-point energy, which the barrier leaves out. Every method's rate has r²SCAN's prefactor, in which any other mode within 15 cm⁻¹ of zero counts as 15. The modes are the whole cell's, at the lower cutoff. Structures and charges are r²SCAN's. A way that was still unjoined after a few rounds of NEBs was dropped, unless those put it under every joined hop, in which case more were run. In, Ga and Zn count as bonded to O, F or N within 2.65, 2.35 and 2.5 Å, and to Cl within 0.35 more. Two anions are bonded within 2.1 Å, or 2.3 with Cl. A metal's count of O leaves out an added O₂. Its bond to O is broken or made if it passes that length by 0.15 Å on both sides.", "film's_making": "The film is modelled by 8 cubic, periodic and stoichiometric cells of 174 atoms, with no surface and no hydrogen of their own. A learned potential cooled each from a melt, at 10 K/ps from 1,900 to 700 K, at no pressure. r²SCAN relaxed the cells to zero pressure, though a cube keeps a shear stress of about 1 GPa, and aged them: it put a vacancy (neutral, and +2) or a proton at each O, or a hydride beside each metal atom, relaxed, undid that and relaxed again, and kept any form that was over 0.04 eV lower with no O–O or metal–metal bond. A wider search can still find lower ones. A sputtered or ALD film isn't made so, and its structure may differ.", "known_errors": "At 14 sites of seven such defects in two compositions, r²SCAN's search was repeated with about twice the starts and paths. Two, of F and Cl in an O's place, found lower starts and hadn't ended. Of the others' 14 lowest barriers, eight stayed within 0.05 eV, and six fell, by 3 to 23%, so a lower hop is often missed. Converged again in cells four times as large, in r²SCAN at the lower cutoff, 13 barriers moved by 0.06 eV (root mean square; 4% of their mean), and one of them by about 20%. Another, which moves 26 atoms, didn't converge there. At the same structures, 94 r²SCAN barriers, none of them O₂'s, differed in VASP by 0.05 eV (root mean square; 4% of their mean), and the oxide ion's by 9%. Against the RPA at the same structures, 131 barriers of F, Cl, N₂ and the oxide ion differed by 8% in r²SCAN, 4% in HSE06, 5% in DD-PBE0 and 14% in HISS (root mean squares, over their mean of 1.3 eV). These defects' prefactors weren't tested, and nor was the harmonic approximation.", "lab_check": "We know of no measured barrier or rate that is surely this defect's, so these values are unchecked.", "cell": {"atoms": "Ga60 Zn12 O102", "side_Å": 12.86, "film's_density_g/cm³": 5.2}, "site": "cell 7, site 93 (Ga3), an O that was chosen at random, apart from its cell's others", "charges": [{"charge": "+1", "start": {"it_is": "a chloride ion", "its_anions": [{"atom": "Cl", "its_metals_(and_how_many_O_each_has)": "Ga at 2.25 Å (3 O), Ga at 2.28 Å (3 O)", "Bader_charge_e": -0.63}]}, "search": "18 relaxations at neighbouring places, 9 NEBs and 8 saddles, some of which may be the same", "hops": [{"hop": "Cl moves to another place", "its_move_Å": 1.52, "its_metals": {"kept": "none", "lost": "Ga2", "gained": "Ga2Zn"}, "from_its_site_at_the_start_and_the_end_Å": [0.5, 2.0], "an_O_ends_within_1_Å_of_where_it_was": false, "saddles_on_the_way": 1, "film's_change": {"furthest_move": "O by 2.04 Å", "move_over_0.5_Å": "7 O, 1 Cl and 6 Ga", "bonds_broken": "7 Ga–O", "bonds_made": "4 Ga–O and 1 Zn–O"}, "saddle": {"its_unstable_mode_moves_most": "O", "its_anions": [{"atom": "Cl", "its_metals_(and_how_many_O_each_has)": "Ga at 2.38 Å (3 O), Ga at 2.44 Å (4 O), Zn at 2.60 Å (4 O)", "Bader_charge_e": -0.66}], "moving_O's_metals": "Ga at 1.78 Å (3 O), Ga at 1.94 Å (5 O), Ga at 2.05 Å (4 O)", "atoms_within_3.5_Å_of_the_moving_O_xyz": "O 0.00 0.00 0.00; Ga 0.57 -1.64 -0.37; Ga 0.58 1.64 -0.86; Ga -1.99 0.28 -0.40; O -1.29 1.90 -0.92; Ga -0.61 1.05 2.18; O -2.07 0.07 1.47; O 2.36 1.30 -0.28; O 0.59 2.23 1.44; Cl -1.73 -2.13 -0.70; O 2.13 -1.50 -1.36; O 0.78 0.94 -2.71; O 0.66 -3.19 0.54; Ga 2.45 1.86 1.50; Ga 3.25 0.01 -1.14; O 0.29 0.05 3.44", "imaginary_wavenumber_cm⁻¹": 46}, "end": {"it_is": "a chloride ion", "its_anions": [{"atom": "Cl", "its_metals_(and_how_many_O_each_has)": "Ga at 2.43 Å (4 O), Ga at 2.54 Å (4 O), Zn at 2.59 Å (4 O)", "Bader_charge_e": -0.67}]}, "end_over_the_start_eV": {"r²SCAN": -0.35, "HSE06": -0.35, "DD-PBE0": -0.38, "HISS": -0.45, "HSE06, relaxed": -0.36}, "barrier_eV": {"r²SCAN": 0.42, "HSE06": 0.44, "DD-PBE0": 0.45, "HISS": 0.47, "HSE06, relaxed": 0.44}, "barrier's_range_across_methods": {"eV": 0.05, "percent_of_their_mean": 12}, "repeats": [{"method": "r²SCAN in VASP 6.6.1, with its usual PAW potentials (In_d, Ga_d, Zn, O and Cl), at 600 eV and at the same k-point and structures. Where a filled level lies within 0.5 eV of the conduction edge, the lower of a singlet and a triplet is taken. A charged cell's PBEsol start warns of BRMIX, as it begins from neutral atoms.", "barrier_eV": 0.46}], "zero-point_change_eV": 0.0, "rates": {"100 °C": {"prefactor_THz": 15.0, "log10_of_the_rate_per_second": {"r²SCAN": 7.5, "HSE06": 7.3, "DD-PBE0": 7.1, "HISS": 6.8, "HSE06, relaxed": 7.3}, "range_in_decades": 0.7}, "250 °C": {"prefactor_THz": 16.0, "log10_of_the_rate_per_second": {"r²SCAN": 9.2, "HSE06": 9.0, "DD-PBE0": 8.9, "HISS": 8.7, "HSE06, relaxed": 9.0}, "range_in_decades": 0.5}, "400 °C": {"prefactor_THz": 17.0, "log10_of_the_rate_per_second": {"r²SCAN": 10.1, "HSE06": 10.0, "DD-PBE0": 9.9, "HISS": 9.7, "HSE06, relaxed": 10.0}, "range_in_decades": 0.4}}, "notes": ["Much of the cell rearranges on the way, so its barrier and prefactor may depend strongly on the cell's size."]}], "notes": ["r²SCAN's search also met a minimum 1.57 eV under the start, with the defect 3.6 Å away and 13 of the atoms moved by over 0.5 Å. That may be a gain of the film's own."]}], "note_on_the_runs": "A run of rough relaxations has up to four, with the time of all and the steps of the longest.", "run_times": ["rough r²SCAN relaxations of a search, in our DFT code, 5 runs (174 atoms): 526 to 1,401 s each on 4 vCPUs (AMD EPYC 9755).", "rough r²SCAN bands, with their saddles and descents, in our DFT code, 9 runs (174 atoms): 242 to 3,781 s each on 4 vCPUs (AMD EPYC, AMD EPYC 9755, Intel Xeon).", "r²SCAN saddle search and single point, in our DFT code (174 atoms): 314 s on 8 vCPUs (AMD EPYC).", "single points in HSE06, DD-PBE0, HISS, with the search for lower states, in our DFT code, 2 runs (174 atoms): 38 to 39 s each on one H100.", "HSE06 saddle search and single point, in our DFT code (174 atoms): 31 s on one H100.", "r²SCAN relaxation and single point, in our DFT code (174 atoms): 193 s on 8 vCPUs (AMD EPYC).", "HSE06 relaxation and single point, in our DFT code (174 atoms): 21 s on one H100.", "the whole cell's rough r²SCAN force constants, by finite differences, in our DFT code, 2 runs (174 atoms): 174 to 184 s each on one H100."]}